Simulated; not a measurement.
{"subject": "Diffusion of the Sc vacancy along the coincidence interface of Al3Sc(111) with N-terminated WC-type TaN(0001)", "series": ["Vacancies, alone or with a guest, diffusing along the coincidence interface of Al3Sc(111) with N-terminated WC-type TaN(0001), in which the moving element changes", "Diffusion of the Sc vacancy along interfaces of Al3Sc (L12), in which the liner or cap changes"], "method": "Plane-wave PAW r²SCAN, at a cutoff of 510 eV, with no spin–orbit coupling, zero-point energy, tunnelling or entropy. The periodic cell has 156 sites and one defect, 10.0 Å from its images. Its size is fixed, as are the atoms at its second interface, 13.1 Å away through the Al3Sc and 9.9 Å on the other side. The perfect crystal's cell has 108 sites, and meshes that are about as dense. A learned potential proposed the defect's forms and the hops between them, some of several atoms at once, from 4.5 Å into the Al3Sc, where heights are negative, to 1.0 Å beyond the interface. An optimiser of ours then relaxed on r²SCAN's forces the forms that might be lowest, and the forms and saddles of the lowest routes, aiming at 0.03 eV/Å, on 4 k-points and with a Gaussian smearing of 0.25 eV. Those runs had no spin. Hops in which atoms pass from site to site in a ring round the cell, or that take an antisite about half its width from the rest of the defect, were left out. Each relaxed hop was traced from end to end, in steps that move no atom by more than about 1 Å, so a short one may have no points but its ends and its top. No frequencies were calculated. Each energy is a single point on 28 k-points, with a search for lower electronic states, extrapolated from a smearing of 0.15 eV. There the program solves a few k-points and interpolates to the rest, and the search's trials take a coarser mesh. The other methods are such single points on r²SCAN's deciding structures, on 28 k-points, scaled to their own volume of Al3Sc: PBEsol (480 eV, lengths × 0.9961) and RPBE (480 eV, lengths × 1.0128). Lengths, charges and moments are r²SCAN's. A route is a chain of hops that carries the defect on without end, at least partly along the named direction, and its migration barrier is its highest point over that defect's lowest form. Either element could hop into the vacancy, making antisites near it (up to three in the search's starts), so the defect is any such group that lacks one Sc atom, and it travels whole. Routes that need a second vacancy are left out. The clean interface has the crystal's composition, and a strongly bound defect may mean that a real one doesn't. Each migration barrier counts from the lowest state in its own cell, so where the interface binds the mover it can have a higher one than the crystal and still carry more.", "known_errors": "In random cases without a gap, a second search, twice as hard and on another potential, changed the easiest direction's value by 0.03 eV on average (2% of the mean value), and by over 0.1 eV in 4 of 32, and the other direction's by 0.02 eV on average (1% of the mean value), and by over 0.1 eV in 3 of 32. In tests, mostly of metals' grain boundaries, a new search in a cell of about twice the area changed the easiest direction's value by 0.15 eV on average (8% of the mean value), and by over 0.1 eV in 7 of 12, and the other direction's by 0.13 eV on average (6% of the mean value), and by over 0.1 eV in 3 of 11. One ordered boundary or interface at 0 K isn't a real one, which is more disordered and has many routes. ", "lab_check": "This sort missed its lab check, of activation energies along wires' interfaces. Differences between liners or caps were off by 0.39 eV, or 128% of their measured size. Real liners and caps are often amorphous, and ours are crystals.", "clean_interface": {"method": "r²SCAN", "surface_cells_of_wire_and_partner": [1, 4], "angle_between_their_shortest_lattice_vectors_deg": 0.0, "wire_strain_percent": 0, "partner_principal_strains_percent": [-1.6, -1.6], "wire_thickness_A": 13.1, "partner_thickness_A": 9.9, "wire_atoms_in_a_full_layer": 12, "wire_atoms_added_at_the_interface": 0, "wires_outer_layers": [{"atoms": 12, "spacing_from_the_partners_first_layer_A": 1.2}], "pairs_across_the_interface": {"Al-N": {"shortest_A": 2.01, "within_2.3_A": {"pairs_per_nm2": 31.1, "mean_A": 2.02}}, "Al-Ta": {"shortest_A": 3.06, "within_3.49_A": {"pairs_per_nm2": 31.1, "mean_A": 3.08}}, "Sc-N": {"shortest_A": 2.17, "within_2.89_A": {"pairs_per_nm2": 10.4, "mean_A": 2.17}}, "Sc-Ta": {"shortest_A": 3.2, "within_4.08_A": {"pairs_per_nm2": 10.4, "mean_A": 3.2}}}, "work_of_parting_one_layer_within_the_wire_J_m2": 2.63, "found_by": "learned potentials' searches over translations and the number of the wire's formula units, with the lowest forms relaxed in r²SCAN. The orientation and termination were chosen, and the interface was kept sharp."}, "in_the_perfect_crystal": [{"defect": "the Sc vacancy", "searched": {"PET-MAD": {"starts": 95, "forms": 62, "paths": 66}, "r²SCAN": {"forms": 9, "paths": 3}}, "forms": [{"form": "A", "emptiest_Sc_site_before_it_was_emptied": {"neighbours_A": {"Al": [2.89, 2.89, 2.89, 2.89, 2.89, 2.89, 2.89, 2.89, 2.89, 2.89, 2.89, 2.89]}, "next_atom_beyond_those_A": 4.09, "Voronoi_volume_A3": 17.1}, "nearest_atom_to_that_site_now_A": 2.82, "over_the_lowest_form_eV": {"r²SCAN": 0.0}}, {"form": "B", "antisites": ["Al on Sc, 2.9 Å from the empty site"], "element_of_the_empty_site": "Al", "emptiest_Al_site_before_it_was_emptied": {"neighbours_A": {"Al": [2.89, 2.89, 2.89, 2.89, 2.89, 2.89, 2.89, 2.89], "Sc": [2.89, 2.89, 2.89, 2.89]}, "next_atom_beyond_those_A": 4.09, "Voronoi_volume_A3": 17.1}, "nearest_atom_to_that_site_now_A": 2.63, "over_the_lowest_form_eV": {"r²SCAN": 1.62}}, {"form": "C", "antisites": ["Al on Sc, 5.0 Å from the empty site"], "element_of_the_empty_site": "Al", "emptiest_Al_site_before_it_was_emptied": {"neighbours_A": {"Al": [2.89, 2.89, 2.89, 2.89, 2.89, 2.89, 2.89, 2.89], "Sc": [2.89, 2.89, 2.89, 2.89]}, "next_atom_beyond_those_A": 4.09, "Voronoi_volume_A3": 17.1}, "nearest_atom_to_that_site_now_A": 2.86, "over_the_lowest_form_eV": {"r²SCAN": 1.8}}, {"form": "D", "antisites": ["Al on Sc, 4.1 Å from the empty site", "Sc on Al, 2.9 Å from the empty site"], "element_of_the_empty_site": "Sc", "emptiest_Sc_site_before_it_was_emptied": {"neighbours_A": {"Al": [2.89, 2.89, 2.89, 2.89, 2.89, 2.89, 2.89, 2.89, 2.89, 2.89, 2.89, 2.89]}, "next_atom_beyond_those_A": 4.09, "Voronoi_volume_A3": 17.1}, "nearest_atom_to_that_site_now_A": 2.64, "over_the_lowest_form_eV": {"r²SCAN": 2.86}}, {"form": "E", "antisites": ["Al on Sc, 4.1 Å from the empty site", "Sc on Al, 5.0 Å from the empty site"], "element_of_the_empty_site": "Sc", "emptiest_Sc_site_before_it_was_emptied": {"neighbours_A": {"Al": [2.89, 2.89, 2.89, 2.89, 2.89, 2.89, 2.89, 2.89, 2.89, 2.89, 2.89, 2.89]}, "next_atom_beyond_those_A": 4.09, "Voronoi_volume_A3": 17.1}, "nearest_atom_to_that_site_now_A": 2.8, "over_the_lowest_form_eV": {"r²SCAN": 2.98}}, {"form": "F", "antisites": ["Al on Sc, 5.8 Å from the empty site", "Sc on Al, 2.9 Å from the empty site"], "element_of_the_empty_site": "Sc", "emptiest_Sc_site_before_it_was_emptied": {"neighbours_A": {"Al": [2.89, 2.89, 2.89, 2.89, 2.89, 2.89, 2.89, 2.89, 2.89, 2.89, 2.89, 2.89]}, "next_atom_beyond_those_A": 4.09, "Voronoi_volume_A3": 17.1}, "nearest_atom_to_that_site_now_A": 2.76, "over_the_lowest_form_eV": {"r²SCAN": 3.02}}, {"form": "G", "antisites": ["Al on Sc, 5.8 Å from the empty site", "Sc on Al, 5.0 Å from the empty site"], "element_of_the_empty_site": "Sc", "emptiest_Sc_site_before_it_was_emptied": {"neighbours_A": {"Al": [2.89, 2.89, 2.89, 2.89, 2.89, 2.89, 2.89, 2.89, 2.89, 2.89, 2.89, 2.89]}, "next_atom_beyond_those_A": 4.09, "Voronoi_volume_A3": 17.1}, "nearest_atom_to_that_site_now_A": 2.8, "over_the_lowest_form_eV": {"r²SCAN": 3.03}}, {"form": "H", "antisites": ["Al on Sc, 4.1 Å from the empty site", "Sc on Al, 2.9 Å from the empty site"], "element_of_the_empty_site": "Sc", "emptiest_Sc_site_before_it_was_emptied": {"neighbours_A": {"Al": [2.89, 2.89, 2.89, 2.89, 2.89, 2.89, 2.89, 2.89, 2.89, 2.89, 2.89, 2.89]}, "next_atom_beyond_those_A": 4.09, "Voronoi_volume_A3": 17.1}, "nearest_atom_to_that_site_now_A": 2.55, "over_the_lowest_form_eV": {"r²SCAN": 3.15}}, {"form": "I", "antisites": ["Al on Sc, 2.9 Å from the empty site", "Al on Sc, 2.9 Å from the empty site", "Sc on Al, 4.1 Å from the empty site"], "element_of_the_empty_site": "Al", "emptiest_Al_site_before_it_was_emptied": {"neighbours_A": {"Al": [2.89, 2.89, 2.89, 2.89, 2.89, 2.89, 2.89, 2.89], "Sc": [2.89, 2.89, 2.89, 2.89]}, "next_atom_beyond_those_A": 4.09, "Voronoi_volume_A3": 17.1}, "nearest_atom_to_that_site_now_A": 2.54, "over_the_lowest_form_eV": {"r²SCAN": 3.81}}], "main_hops": [{"hop": 1, "between_forms": ["A", "B"], "atoms_that_move_A": [["Al", 2.56]], "Al_at_the_top": {"neighbours_A": {"Al": [2.62, 2.62, 2.62, 2.62, 2.92, 2.92]}, "next_atom_beyond_those_A": 3.34, "Voronoi_volume_A3": 20.1}, "top_over_its_two_ends_eV": {"r²SCAN": [1.69, 0.07]}, "top_over_the_lowest_form_eV": {"r²SCAN": 1.69}}, {"hop": 2, "between_forms": ["D", "B"], "atoms_that_move_A": [["Sc", 2.65]], "Sc_at_the_top": {"neighbours_A": {"Al": [2.69, 2.69, 2.72, 2.72, 2.99, 3.11, 3.22], "Sc": [3.3]}, "next_atom_beyond_those_A": 3.64, "Voronoi_volume_A3": 21.7, "Bader_charge_e": 1.27}, "top_over_its_two_ends_eV": {"r²SCAN": [0.47, 1.71]}, "top_over_the_lowest_form_eV": {"r²SCAN": 3.33}}, {"hop": 3, "between_forms": ["I", "D"], "atoms_that_move_A": [["Al", 2.39]], "Al_at_the_top": {"neighbours_A": {"Al": [2.61, 2.62, 2.64, 2.64, 2.93, 3.19], "Sc": [2.89]}, "next_atom_beyond_those_A": 3.32, "Voronoi_volume_A3": 20.2}, "top_over_its_two_ends_eV": {"r²SCAN": [0.07, 1.02]}, "top_over_the_lowest_form_eV": {"r²SCAN": 3.88}}], "lowest_route_in_any_direction": {"hops_in_a_repeat": 6, "repeat_A": 4.09, "highest_hop": 3, "migration_barrier_eV": {"r²SCAN": 3.88, "PBEsol": 3.52, "RPBE": 3.23}}}], "at_the_interface": [{"defect": "the Sc vacancy", "searched": {"PET-MAD": {"starts": 785, "forms": 252, "paths": 700}, "r²SCAN": {"forms": 13, "paths": 8, "further_tops_looked_at": 7}}, "forms": [{"form": "A", "emptiest_Sc_site_before_it_was_emptied": {"height_A": -0.72, "neighbours_A": {"N": [2.17, 2.17, 2.17]}, "next_atom_beyond_those_A": 2.81, "Voronoi_volume_A3": 13.4}, "nearest_atom_to_that_site_now_A": 2.2, "over_the_lowest_form_eV": {"r²SCAN": 0.0}}, {"form": "B", "antisites": ["Al on Sc, 5.8 Å from the empty site", "Sc on Al, 2.9 Å from the empty site"], "element_of_the_empty_site": "Sc", "emptiest_Sc_site_before_it_was_emptied": {"height_A": -0.72, "neighbours_A": {"N": [2.17, 2.17, 2.17]}, "next_atom_beyond_those_A": 2.81, "Voronoi_volume_A3": 13.4}, "nearest_atom_to_that_site_now_A": 2.2, "over_the_lowest_form_eV": {"r²SCAN": 0.64}}, {"form": "C", "antisites": ["Al on Sc, 5.8 Å from the empty site", "Sc on Al, 2.9 Å from the empty site"], "element_of_the_empty_site": "Sc", "emptiest_Sc_site_before_it_was_emptied": {"height_A": -0.72, "neighbours_A": {"N": [2.17, 2.17, 2.17]}, "next_atom_beyond_those_A": 2.81, "Voronoi_volume_A3": 13.4}, "nearest_atom_to_that_site_now_A": 2.2, "over_the_lowest_form_eV": {"r²SCAN": 0.69}}, {"form": "D", "antisites": ["Al on Sc, 5.8 Å from the empty site", "Sc on Al, 2.9 Å from the empty site"], "element_of_the_empty_site": "Sc", "emptiest_Sc_site_before_it_was_emptied": {"height_A": -0.72, "neighbours_A": {"N": [2.17, 2.17, 2.17]}, "next_atom_beyond_those_A": 2.81, "Voronoi_volume_A3": 13.4}, "nearest_atom_to_that_site_now_A": 2.2, "over_the_lowest_form_eV": {"r²SCAN": 0.69}}, {"form": "E", "antisites": ["Al on Sc, 2.9 Å from the empty site"], "element_of_the_empty_site": "Al", "emptiest_Al_site_before_it_was_emptied": {"height_A": -0.56, "neighbours_A": {"N": [2.01, 2.01, 2.04]}, "next_atom_beyond_those_A": 2.8, "Voronoi_volume_A3": 12.8}, "nearest_atom_to_that_site_now_A": 2.09, "over_the_lowest_form_eV": {"r²SCAN": 0.74}}, {"form": "F", "antisites": ["Al on Sc, 2.9 Å from the empty site"], "element_of_the_empty_site": "Al", "emptiest_Al_site_before_it_was_emptied": {"height_A": -0.56, "neighbours_A": {"N": [2.01, 2.01, 2.04]}, "next_atom_beyond_those_A": 2.8, "Voronoi_volume_A3": 12.8}, "nearest_atom_to_that_site_now_A": 2.09, "over_the_lowest_form_eV": {"r²SCAN": 0.74}}, {"form": "G", "antisites": ["Al on Sc, 2.9 Å from the empty site", "Al on Sc, 5.0 Å from the empty site", "Sc on Al, 2.8 Å from the empty site"], "element_of_the_empty_site": "Al", "emptiest_Al_site_before_it_was_emptied": {"height_A": -0.56, "neighbours_A": {"N": [2.01, 2.01, 2.04]}, "next_atom_beyond_those_A": 2.8, "Voronoi_volume_A3": 12.8}, "nearest_atom_to_that_site_now_A": 2.09, "over_the_lowest_form_eV": {"r²SCAN": 1.48}}, {"form": "H", "antisites": ["Al on Sc, 2.9 Å from the empty site", "Al on Sc, 5.0 Å from the empty site", "Sc on Al, 2.8 Å from the empty site"], "element_of_the_empty_site": "Al", "emptiest_Al_site_before_it_was_emptied": {"height_A": -0.56, "neighbours_A": {"N": [2.01, 2.01, 2.04]}, "next_atom_beyond_those_A": 2.8, "Voronoi_volume_A3": 12.8}, "nearest_atom_to_that_site_now_A": 2.09, "over_the_lowest_form_eV": {"r²SCAN": 1.48}}], "main_hops": [{"hop": 1, "between_forms": ["D", "F"], "atoms_that_move_A": [["Sc", 2.7]], "Sc_at_the_top": {"height_A": -0.85, "neighbours_A": {"N": [1.97]}, "next_atom_beyond_those_A": 2.47, "Voronoi_volume_A3": 16.3, "Bader_charge_e": 1.54}, "top_over_its_two_ends_eV": {"r²SCAN": [1.64, 1.59]}, "top_over_the_lowest_form_eV": {"r²SCAN": 2.33}}, {"hop": 2, "between_forms": ["C", "G"], "atoms_that_move_A": [["Al", 2.77]], "Al_at_the_top": {"height_A": -0.85, "neighbours_A": {"N": [1.83]}, "next_atom_beyond_those_A": 2.46, "Voronoi_volume_A3": 15.7, "Bader_charge_e": 0.5}, "top_over_its_two_ends_eV": {"r²SCAN": [1.72, 0.93]}, "top_over_the_lowest_form_eV": {"r²SCAN": 2.41}}, {"hop": 3, "between_forms": ["D", "H"], "atoms_that_move_A": [["Al", 2.77]], "Al_at_the_top": {"height_A": -0.85, "neighbours_A": {"N": [1.83]}, "next_atom_beyond_those_A": 2.47, "Voronoi_volume_A3": 15.7, "Bader_charge_e": 0.49}, "top_over_its_two_ends_eV": {"r²SCAN": [1.72, 0.92]}, "top_over_the_lowest_form_eV": {"r²SCAN": 2.41}}, {"hop": 4, "between_forms": ["G", "H"], "atoms_that_move_A": [["Al", 2.83]], "Al_at_the_top": {"height_A": -0.92, "neighbours_A": {"N": [1.82]}, "next_atom_beyond_those_A": 2.54, "Voronoi_volume_A3": 16.0, "Bader_charge_e": 0.51}, "top_over_its_two_ends_eV": {"r²SCAN": [1.22, 1.21]}, "top_over_the_lowest_form_eV": {"r²SCAN": 2.7}}], "lowest_route_along_[10-1]": {"hops_in_a_repeat": 7, "repeat_A": {"[10-1]": 2.89, "[-12-1]": 5.0}, "highest_hop": 4, "migration_barrier_eV": {"r²SCAN": 2.7, "PBEsol": 2.52, "RPBE": 2.29}}, "lowest_route_along_[-12-1]": {"hops_in_a_repeat": 7, "repeat_A": {"[10-1]": 2.89, "[-12-1]": 5.0}, "highest_hop": 4, "migration_barrier_eV": {"r²SCAN": 2.7, "PBEsol": 2.52, "RPBE": 2.29}}}], "result": {"in the perfect crystal": {"migration_barrier_eV": {"r²SCAN": 3.88, "PBEsol": 3.52, "RPBE": 3.23}}, "along [10-1]": {"migration_barrier_eV": {"r²SCAN": 2.7, "PBEsol": 2.52, "RPBE": 2.29}}, "along [-12-1]": {"migration_barrier_eV": {"r²SCAN": 2.7, "PBEsol": 2.52, "RPBE": 2.29}}, "segregation_energy_eV_negative_if_bound": {"r²SCAN": -0.67, "PBEsol": -0.5, "RPBE": -0.64}, "easiest_top_over_the_lowest_state_in_the_perfect_crystal_eV": {"r²SCAN": 2.03, "PBEsol": 2.02, "RPBE": 1.65}, "easiest_direction_less_the_perfect_crystal_eV": {"r²SCAN": -1.18, "PBEsol": -1.0, "RPBE": -0.94}, "agreement": "The methods agree on the sign. In r²SCAN, PBEsol and RPBE the migration barrier is lower along the interface. They span 0.24 eV, or 20% of the largest.", "with_the_segregation_energy_counted": {"about": "That difference plus the segregation energy is the change in the activation energy of the flux that this defect carries, while it's dilute and in equilibrium with the perfect crystal. A strongly bound one soon fills its sites, and then gains less. Another defect may carry more.", "easiest_direction_less_the_perfect_crystal_eV": {"r²SCAN": -1.85, "PBEsol": -1.5, "RPBE": -1.58}, "agreement": "The methods agree on the sign. In r²SCAN, PBEsol and RPBE that flux has a lower activation energy along the interface. They span 0.35 eV, or 19% of the largest."}, "log10_rates": {"about": "The common logarithm of (kT/h) exp(−E/kT), per second, with that migration barrier as E. The prefactor is assumed, and entropies and correlation are left out, so it may be off by a few powers of ten. It's for a defect that is already there.", "at_100_C": {"easiest direction": {"r²SCAN": -23.6, "PBEsol": -21.1, "RPBE": -18.0, "spread": 5.6}, "perfect crystal": {"r²SCAN": -39.5, "PBEsol": -34.7, "RPBE": -30.7, "spread": 8.8}}, "at_400_C": {"easiest direction": {"r²SCAN": -7.1, "PBEsol": -5.7, "RPBE": -4.0, "spread": 3.1}, "perfect crystal": {"r²SCAN": -15.9, "PBEsol": -13.2, "RPBE": -11.0, "spread": 4.9}}}}, "structures": {"of": "the Sc vacancy, at the interface, relaxed in r²SCAN", "cell_A": [[8.6688, 5.0049, 0.0], [-8.6688, 5.0049, 0.0], [-2.8896, 1.6683, 22.9648]], "interface_at_z_A": 11.48, "symbols": "Al Al Al Ta Ta Ta Ta N N N N Al Al Al Ta Ta Ta Ta N N N N Al Al Al Ta Ta Ta Ta N N N N Sc Sc Sc Al Al Al Al Al Al Al Al Al Al Al Al Al Al Al N N N N Ta Ta Ta Ta N N N N Ta Ta Ta Ta N N N N Al Al Al Al Al Al Al Al Al Al Al Al Al Al Al N N N N Ta Ta Ta Ta N N N N Ta Ta Ta Ta N N N N Al Al Al Al Al Al Al Al Al Al Al Al Al Al Al N N N N Ta Ta Ta Ta N N N N Ta Ta Ta Ta N N N N Sc Sc Sc Sc Sc Sc Sc Sc Sc Sc Sc Sc Sc Sc", "lowest_form_A": [[1.42, 2.52, 21.87], [-0.0, 4.97, 21.87], [-1.42, 2.52, 21.87], [-0.0, 1.66, 19.3], [1.45, 4.17, 19.3], [2.89, 1.67, 19.3], [-1.45, 4.17, 19.3], [-1.4, 5.86, 20.74], [-2.89, 3.28, 20.74], [-4.38, 5.86, 20.74], [-0.0, 3.34, 20.67], [-1.47, 7.52, 21.87], [-2.89, 9.98, 21.87], [-4.31, 7.52, 21.87], [-2.89, 6.67, 19.3], [-1.44, 9.18, 19.3], [-0.0, 6.67, 19.3], [-4.34, 9.18, 19.3], [-4.29, 10.87, 20.74], [-5.78, 8.29, 20.74], [-7.27, 10.87, 20.74], [-2.89, 8.34, 20.67], [4.31, 7.52, 21.87], [2.89, 9.98, 21.87], [1.47, 7.52, 21.87], [2.89, 6.67, 19.3], [4.34, 9.18, 19.3], [5.78, 6.67, 19.3], [1.44, 9.18, 19.3], [1.49, 10.87, 20.74], [-0.0, 8.29, 20.74], [-1.49, 10.87, 20.74], [2.89, 8.34, 20.67], [-2.89, 5.0, 22.12], [-5.78, 10.01, 22.12], [-0.0, 10.01, 22.12], [-1.47, 4.18, 1.44], [0.0, 1.64, 1.44], [1.46, 4.18, 1.44], [1.45, 2.5, 3.77], [0.0, 5.01, 3.78], [-1.45, 2.5, 3.77], [4.34, 0.83, 6.17], [2.89, 3.33, 6.14], [1.45, 0.83, 6.14], [-1.47, 4.19, 8.59], [-0.01, 1.7, 8.52], [1.41, 4.16, 8.52], [1.5, 2.47, 10.94], [-0.1, 5.08, 10.96], [-1.56, 2.55, 10.96], [-1.41, 5.86, 12.14], [-2.89, 3.29, 12.14], [-4.37, 5.86, 12.14], [-0.01, 3.34, 11.97], [-0.0, 1.67, 13.5], [1.44, 4.18, 13.5], [2.88, 1.67, 13.53], [-1.46, 4.18, 13.48], [-1.45, 5.84, 14.96], [-2.89, 3.34, 14.96], [-4.33, 5.84, 14.96], [-0.0, 3.34, 14.95], [0.0, 1.67, 16.4], [1.44, 4.17, 16.4], [2.89, 1.67, 16.41], [-1.44, 4.17, 16.4], [-1.45, 5.84, 17.85], [-2.89, 3.34, 17.85], [-4.33, 5.84, 17.85], [0.0, 3.34, 17.85], [-4.36, 9.19, 1.44], [-2.89, 6.65, 1.44], [-1.42, 9.19, 1.44], [-1.44, 7.5, 3.78], [-2.89, 10.02, 3.77], [-4.34, 7.5, 3.78], [1.44, 5.84, 6.14], [-0.0, 8.34, 6.14], [-1.45, 5.84, 6.17], [-4.31, 9.15, 8.53], [-2.89, 6.64, 8.59], [-1.47, 9.15, 8.52], [-1.43, 7.38, 10.96], [-2.89, 10.07, 10.94], [-4.35, 7.38, 10.96], [-4.3, 10.86, 12.1], [-5.78, 8.31, 12.1], [-7.25, 10.86, 12.1], [-2.89, 8.33, 11.97], [-2.89, 6.66, 13.48], [-1.44, 9.17, 13.5], [0.01, 6.68, 13.53], [-4.34, 9.17, 13.5], [-4.34, 10.84, 14.96], [-5.78, 8.35, 14.96], [-7.22, 10.84, 14.96], [-2.89, 8.34, 14.95], [-2.89, 6.67, 16.4], [-1.44, 9.18, 16.4], [0.0, 6.67, 16.41], [-4.33, 9.18, 16.4], [-4.34, 10.84, 17.85], [-5.78, 8.35, 17.85], [-7.22, 10.84, 17.85], [-2.89, 8.34, 17.85], [1.42, 9.19, 1.44], [2.89, 6.65, 1.44], [4.35, 9.19, 1.44], [4.34, 7.5, 3.78], [2.89, 10.02, 3.78], [1.44, 7.5, 3.77], [7.22, 5.84, 6.14], [5.78, 8.34, 6.17], [4.34, 5.84, 6.14], [1.48, 9.17, 8.53], [2.9, 6.7, 8.52], [4.36, 9.19, 8.58], [4.45, 7.56, 10.96], [2.99, 10.09, 10.96], [1.39, 7.48, 10.94], [1.48, 10.86, 12.1], [0.0, 8.31, 12.1], [-1.47, 10.86, 12.1], [2.9, 8.35, 11.97], [2.9, 6.67, 13.5], [4.35, 9.18, 13.48], [5.78, 6.66, 13.53], [1.45, 9.18, 13.5], [1.44, 10.84, 14.96], [0.0, 8.35, 14.96], [-1.44, 10.84, 14.96], [2.89, 8.34, 14.95], [2.89, 6.67, 16.4], [4.34, 9.18, 16.4], [5.78, 6.67, 16.41], [1.45, 9.18, 16.4], [1.44, 10.84, 17.85], [0.0, 8.35, 17.85], [-1.44, 10.84, 17.85], [2.89, 8.34, 17.85], [2.89, 1.67, 1.32], [-2.89, 5.0, 3.8], [0.0, 3.34, 6.16], [2.88, 1.67, 8.52], [-0.0, 6.67, 1.32], [-5.78, 10.01, 3.78], [-2.89, 8.34, 6.16], [0.01, 6.68, 8.52], [-5.78, 10.01, 10.8], [5.78, 6.67, 1.32], [0.0, 10.01, 3.78], [2.89, 8.34, 6.16], [5.78, 6.66, 8.52], [0.0, 10.01, 10.8]], "top_of_the_easiest_route_A": [[1.42, 2.52, 21.87], [0.0, 4.97, 21.87], [-1.42, 2.52, 21.87], [0.0, 1.66, 19.3], [1.45, 4.17, 19.3], [2.89, 1.67, 19.3], [-1.45, 4.17, 19.3], [-1.4, 5.86, 20.74], [-2.89, 3.28, 20.74], [-4.38, 5.86, 20.74], [0.0, 3.34, 20.67], [-1.47, 7.52, 21.87], [-2.89, 9.98, 21.87], [-4.31, 7.52, 21.87], [-2.89, 6.67, 19.3], [-1.44, 9.18, 19.3], [0.0, 6.67, 19.3], [-4.34, 9.18, 19.3], [-4.29, 10.87, 20.74], [-5.78, 8.29, 20.74], [-7.27, 10.87, 20.74], [-2.89, 8.34, 20.67], [4.31, 7.52, 21.87], [2.89, 9.98, 21.87], [1.47, 7.52, 21.87], [2.89, 6.67, 19.3], [4.34, 9.18, 19.3], [5.78, 6.67, 19.3], [1.44, 9.18, 19.3], [1.49, 10.87, 20.74], [0.0, 8.29, 20.74], [-1.49, 10.87, 20.74], [2.89, 8.34, 20.67], [-2.89, 5.0, 22.12], [-5.78, 10.01, 22.12], [0.0, 10.01, 22.12], [-1.46, 4.15, 1.44], [-0.0, 1.61, 1.43], [1.46, 4.15, 1.43], [1.45, 2.46, 3.74], [0.0, 4.97, 3.77], [-1.44, 2.45, 3.77], [4.36, 0.76, 6.06], [2.89, 3.31, 6.06], [1.42, 0.76, 6.06], [-1.46, 4.1, 8.62], [0.03, 1.6, 8.58], [1.44, 4.08, 8.54], [0.03, 10.06, 10.97], [-0.04, 5.0, 10.98], [-1.44, 2.51, 10.97], [-1.47, 5.85, 12.06], [-2.88, 3.36, 12.07], [-4.29, 5.81, 12.14], [-0.09, 3.4, 12.08], [0.02, 1.7, 13.48], [1.43, 4.17, 13.48], [2.89, 1.68, 13.46], [-1.46, 4.19, 13.53], [-1.45, 5.85, 14.97], [-2.89, 3.34, 14.98], [-4.34, 5.84, 14.95], [-0.0, 3.35, 14.95], [0.0, 1.67, 16.4], [1.44, 4.17, 16.4], [2.89, 1.67, 16.39], [-1.45, 4.18, 16.41], [-1.45, 5.84, 17.86], [-2.89, 3.34, 17.86], [-4.33, 5.84, 17.85], [0.0, 3.34, 17.85], [-4.35, 9.16, 1.43], [-2.89, 6.62, 1.43], [-1.43, 9.16, 1.44], [-1.44, 7.46, 3.77], [-2.89, 9.98, 3.77], [-4.34, 7.46, 3.74], [1.43, 5.8, 6.13], [-0.01, 8.28, 6.15], [-1.45, 5.78, 6.16], [-4.32, 9.08, 8.54], [-2.92, 6.61, 8.58], [-1.43, 9.1, 8.62], [-1.45, 7.51, 10.97], [-2.85, 10.01, 10.98], [-5.78, 7.52, 10.56], [-4.27, 10.89, 12.12], [-5.78, 8.4, 12.16], [-7.29, 10.89, 12.12], [-2.8, 8.4, 12.08], [-2.91, 6.7, 13.48], [-1.43, 9.19, 13.53], [-0.01, 6.68, 13.53], [-4.32, 9.18, 13.48], [-4.33, 10.84, 14.97], [-5.78, 8.35, 14.94], [-7.23, 10.84, 14.97], [-2.89, 8.35, 14.95], [-2.89, 6.68, 16.4], [-1.44, 9.18, 16.41], [-0.0, 6.68, 16.41], [-4.33, 9.18, 16.4], [-4.34, 10.84, 17.85], [-5.78, 8.35, 17.85], [-7.22, 10.84, 17.85], [-2.89, 8.34, 17.85], [1.42, 9.16, 1.43], [2.89, 6.62, 1.42], [4.36, 9.16, 1.44], [4.35, 7.46, 3.76], [2.89, 9.97, 3.74], [1.43, 7.46, 3.76], [7.23, 5.78, 6.16], [5.79, 8.28, 6.15], [4.34, 5.8, 6.13], [1.39, 9.14, 8.57], [2.89, 6.69, 8.52], [4.39, 9.14, 8.57], [4.46, 7.49, 10.93], [-2.92, 5.06, 10.97], [1.32, 7.49, 10.93], [1.4, 10.81, 12.14], [-0.01, 8.37, 12.07], [-1.41, 10.86, 12.06], [2.89, 8.23, 12.08], [2.89, 6.66, 13.52], [4.33, 9.17, 13.52], [5.79, 6.68, 13.53], [1.45, 9.17, 13.52], [1.45, 10.85, 14.95], [0.0, 8.35, 14.98], [-1.44, 10.86, 14.97], [2.89, 8.34, 14.97], [2.89, 6.67, 16.41], [4.33, 9.18, 16.41], [5.78, 6.68, 16.41], [1.45, 9.18, 16.41], [1.44, 10.85, 17.85], [0.0, 8.35, 17.86], [-1.44, 10.85, 17.86], [2.89, 8.34, 17.85], [2.89, 1.64, 1.3], [-2.88, 4.95, 3.78], [0.01, 3.28, 6.17], [2.89, 1.6, 8.2], [-0.0, 6.64, 1.32], [-5.78, 9.98, 3.77], [-2.89, 8.28, 6.17], [0.0, 6.58, 8.51], [-5.78, 10.12, 10.86], [5.78, 6.64, 1.32], [-0.01, 9.96, 3.78], [2.89, 8.3, 6.15], [5.78, 6.58, 8.5], [2.89, 9.96, 10.92]]}, "run_times": ["search for forms and paths on the learned potential PET-MAD (155 atoms): 4,732 s on 16 vCPUs (Intel Xeon).", "r²SCAN relaxations of forms, paths and saddles in the DFT code, 29 runs (107 to 155 atoms): 142 to 4,189 s each on 8 vCPUs (AMD EPYC, Intel Xeon).", "search for forms and paths on the learned potential PET-MAD, 10 runs (107 to 155 atoms): 3 to 816 s each on 8 vCPUs (AMD EPYC, Intel Xeon).", "r²SCAN single point, with a search for lower electronic states, in the DFT code, 12 runs (155 atoms): 629 to 4,794 s each on 16 vCPUs (AMD EPYC, Intel Xeon, Intel Xeon 6975P-C).", "PBEsol stresses of the perfect crystal, for its lattice, in the DFT code (4 atoms): 5 s on 16 vCPUs (AMD EPYC).", "PBEsol single point, with a search for lower electronic states, in the DFT code, 2 runs (155 atoms): 21 s each on one H100.", "RPBE stresses of the perfect crystal, for its lattice, in the DFT code (4 atoms): 5 s on 16 vCPUs (AMD EPYC).", "RPBE single point, with a search for lower electronic states, in the DFT code, 2 runs (155 atoms): 22 s each on one H100.", "r²SCAN single point, with a search for lower electronic states, in the DFT code (156 atoms): 55 s on one H200.", "PBEsol single point, with a search for lower electronic states, in the DFT code (156 atoms): 21 s on one H200.", "RPBE single point, with a search for lower electronic states, in the DFT code (156 atoms): 22 s on one H200.", "r²SCAN single point, with a search for lower electronic states, in the DFT code, 13 runs (107 to 108 atoms): 325 to 513 s each on 8 vCPUs (AMD EPYC, Intel Xeon).", "PBEsol single point, with a search for lower electronic states, in the DFT code, 3 runs (107 to 108 atoms): 115 to 128 s each on 8 vCPUs (AMD EPYC).", "RPBE single point, with a search for lower electronic states, in the DFT code, 3 runs (107 to 108 atoms): 98 to 244 s each on 8 vCPUs (AMD EPYC)."]}